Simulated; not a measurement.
{"series": "Competing phases: perovskite SrTiO₃ with 2 Ca for Sr in 8 formula units, made neutral, with its cations in a quasi-random order, stress-free", "what_changes": "what makes it neutral", "about": "These values are gathered from the members' own records, and the series may have further members that aren't given here. A pair of members is compared in the methods that have both. The methods disagree on it if two put it in opposite orders, each by more than any stated margin, and it's otherwise too close to tell if one is within that margin. Signs are counted likewise. A percentage is null where the mean size is within the margin. Agreement between methods doesn't show that they're right.", "quantities": [{"quantity": "its energy over the compounds into which it could split, in meV per formula unit", "methods_and_checks": ["DFT in VASP at 0 K, in small ordered cells, from structures that the learned potential PET-MAD proposed. Each functional has its own relaxations, but for HSE06, which is on the r²SCAN+rVV10 structures. For such cells it has no check against measurements. A doped cell is one arrangement in one shape of cell, either of which can decide the sign of a change."], "members": [{"member": "2 Hf for Ti", "note": "As the cell repeats, its added Ca and Hf atoms form endless rows of sites under 4 Å apart. ", "r²SCAN+rVV10": 106.4, "PBEsol": 96.3, "LDA": 111.2, "HSE06": 98.5}, {"member": "2 Zr for Ti", "note": "As the cell repeats, its added Ca and Zr atoms form endless rows of sites under 4 Å apart. ", "r²SCAN+rVV10": 116.6, "PBEsol": 101.7, "LDA": 118.7, "HSE06": 104.6}], "agreement": {"margin": 1.5, "all methods": {"on_each_member's_sign": {"agree": 2, "disagree": 0}, "on_each_pair's_order": {"agree": 1, "disagree": 0}}, "PBEsol against r²SCAN+rVV10": {"on_each_member's_sign": {"agree": 2, "disagree": 0}, "on_each_pair's_order": {"agree": 1, "disagree": 0}, "mean_difference": -12.5, "mean_absolute_difference_as_percent_of_the_mean_size": 11.2, "mean_absolute_difference_in_changes_between_members_as_percent_of_their_mean_size": 47.1}, "LDA against r²SCAN+rVV10": {"on_each_member's_sign": {"agree": 2, "disagree": 0}, "on_each_pair's_order": {"agree": 1, "disagree": 0}, "mean_difference": 3.45, "mean_absolute_difference_as_percent_of_the_mean_size": 3.1, "mean_absolute_difference_in_changes_between_members_as_percent_of_their_mean_size": 26.5}, "HSE06 against r²SCAN+rVV10": {"on_each_member's_sign": {"agree": 2, "disagree": 0}, "on_each_pair's_order": {"agree": 1, "disagree": 0}, "mean_difference": -9.95, "mean_absolute_difference_as_percent_of_the_mean_size": 8.9, "mean_absolute_difference_in_changes_between_members_as_percent_of_their_mean_size": 40.2}}}]}